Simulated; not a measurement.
{"material": "P6₃mc CdSe(11-20) on I4₁/a NbO₂(101)", "family": "junctions of semiconductors and insulators", "design": {"substrate": "NbO2", "film": "CdSe", "fit": 1}, "method": "One abrupt interface between two stoichiometric slabs in vacuum, at 0 K, with the film strained to the substrate. Indices are on the axes of each space group's standard setting. Each crystal was relaxed beforehand in r²SCAN+rVV10 in VASP. The learned potential PET-MAD ranked its faces and endings, and with D3 chose the arrangement, and but for magnetic metals and some other magnets set the film's thinning and inner displacements and each slab's far face, which DFT holds as they are. r²SCAN+rVV10 in our DFT code (PAW, 480 eV, dipole correction) relaxed up to 6 Å on each side of the interface, and the same atoms of each slab alone, for up to three pairs of endings. The values are those of the pair with the highest work of separation less the cost of its two cuts, which is the potential's less what the bare slabs gain in DFT. Band edges are those of the unstrained bulk crystals in HSE06, plus any spin–orbit shift from r²SCAN in VASP, lined up by the atoms' potentials in each slab's middle, and followed to the interface along any field there.", "check_against_measurements": {"summary": "The valence offsets were compared with published measurements on 103 pairs, whatever face was measured, and the conduction offsets on 40, many of them derived from measured gaps. They were 0.91 and 0.93 eV off (root mean square). Half of the valence offsets were within 0.38 eV, but 19 missed by over 1 eV, and the worst by 3.9 eV. Sorted afterwards, those with a face that is said to be made neutral by a partly filled plane, or with a warning of a field, did no better than predicting no change, and those with a gap of over 6 eV were about 1.2 eV off. The work and the dipole are unchecked. About a fifth of the library was added after this comparison: most of its magnets, ordered alloys and semimetals, every crystal of over 24 atoms, and those with Pr, Nd or a noble gas.", "properties": {"valence offset": {"bar": "missed, with a mean error in a change of 0.92 eV, against a bar of 0.35 and 1.76 for predicting no change", "least_change_taken_as_resolved": "0.95 eV"}, "conduction offset": {"bar": "missed, with a mean error in a change of 0.70 eV, against a bar of 0.35 and 1.42 for predicting no change", "least_change_taken_as_resolved": "0.95 eV"}}}, "known_limit": "Our DFT code often warns that a k-mesh, which is shifted off Γ, lacks the crystal's symmetry. For 107 bulk crystals with that warning, the HSE06 gaps were within 0.1 eV of VASP's. Its effect on the slabs is untested.", "warnings": ["Only those faces of NbO₂ that have small cells were tried, so it may have one of lower energy.", "Nothing tests how far the two crystals would react in time, or whether this interface could be grown. Other faces, endings or oxygen contents can give very different values."], "caution": "Some of these results are doubtful; see the notes after them.", "substrate": {"formula": "NbO2", "space_group": "I4_1/a", "lattice_lengths_A": [13.685, 13.685, 5.986], "face": "(101)", "cells_in_the_ending": 1, "outer_planes_before_relaxing": "O₂, Nb₂O₄ at 0.8 Å, Nb₂ at 1.0 Å, O₄ at 1.5 Å (the cut goes through a plane of O₃, and leaves it partly filled, with O₂)", "on_the_relaxed_bare_face": "each element's outermost atom lies at a depth of 0.0 Å for O and 1.2 Å for Nb", "hse06_gap_eV": 1.52, "r2scan_rvv10_gap_without_spin_orbit_coupling_eV": 0.72, "spin_orbit_coupling_included": true, "bare_ionisation_energy_eV": 4.75, "bare_electron_affinity_eV": 3.23}, "film": {"formula": "CdSe", "space_group": "P6_3mc", "lattice_lengths_A": [4.328, 4.328, 7.049], "face": "(11-20)", "cells_in_the_ending": 1, "outer_planes_before_relaxing": "Cd₂Se₂, Cd₂Se₂ at 2.2 Å", "on_the_relaxed_bare_face": "each element's outermost atom lies at a depth of 0.0 Å for Se and 0.7 Å for Cd", "note": "The lattice lengths are the unstrained crystal's, and the bare levels the strained film's.", "hse06_gap_eV": 1.46, "r2scan_rvv10_gap_without_spin_orbit_coupling_eV": 1.08, "spin_orbit_coupling_included": true, "bare_ionisation_energy_eV": 6.11, "bare_electron_affinity_eV": 4.65}, "fit": "2 cells of CdSe(11-20) on 1 of NbO₂(101), with [1-101] along [1-1-1], in 102.2 Å² and 328 atoms; the film is strained by −0.4% and −2.9% in the plane and +1.8% along its normal", "values": {"valence_offset_eV": -0.98, "conduction_offset_eV": -1.04, "work_of_separation_J_per_m2": 0.63, "shortest_distance_across_A": 2.26, "interface_dipole_eV": 0.38, "alignment": "staggered (type II), with the lower conduction edge in CdSe and the higher valence edge in NbO₂"}, "standard_errors": {"valence_offset_eV": 0.2, "conduction_offset_eV": 0.2, "interface_dipole_eV": 0.2}, "definitions": {"valence_offset_eV": "The film's valence edge less the substrate's.", "conduction_offset_eV": "The film's conduction edge less the substrate's.", "work_of_separation_J_per_m2": "The energy to part the interface into two relaxed slabs, with the film still strained.", "shortest_distance_across_A": "The shortest distance between an atom of the substrate and one of the film.", "interface_dipole_eV": "How far joining raises the film's levels against the substrate's, from where a common vacuum level puts them.", "standard_errors": "Rough allowances for tied endings, a field in a slab, charge in r²SCAN's bands or a semimetal's gap on the k-mesh. They aren't statistical, and leave out the method's own error."}, "search": ["the learned potential PET-MAD, with D3's dispersion, relaxed 32 placings, and has a work of separation of 0.84 J/m² for this one", "NbO₂ ends, before relaxing and in one cell of its face, in O₂, Nb₂O₄ at 0.8 Å, Nb₂ at 1.0 Å, O₄ at 1.5 Å (the cut goes through a plane of O₃, and leaves it partly filled, with O₂)", "CdSe ends, before relaxing and in one cell of its face, in Cd₂Se₂, Cd₂Se₂ at 2.2 Å"], "other_endings": [], "bonding": "shortest distance across 2.26 Å (Cd–O, the film's atom first); contacts within 1.17 times their covalent radii and 0.7 Å of both atoms' shortest: Cd–O 2.0 per nm² at 2.26–2.29 Å, Se–Nb 5.9 per nm² at 2.69–3.20 Å", "structure": {"cell_A": [[10.129, 0.0, 0.0], [0.884, 10.091, 0.0], [0.0, 0.0, 64.0]], "symbols": "O O Nb O O O O Nb Nb Nb O O O O Nb O O O O Nb Nb Nb O O O O Nb Nb Nb O O O O Nb O O O O Nb Nb Nb O O O O Nb O O O O Nb O O O O Nb Nb Nb O O O O Nb O O O O Nb Nb Nb O O O O Nb Nb Nb O O O O Nb O O O O Nb Nb Nb O O O O Nb O O O O Nb O O O O Nb Nb Nb O O O O Nb O O O O Nb Nb Nb O O O O Nb Nb Nb O O O O Nb O O O O Nb Nb Nb O O O O Nb O O O O Nb O O O O Nb Nb Nb O O O O Nb O O O O Nb Nb Nb O O O O Nb Nb Nb O O O O Nb O O O O Nb Nb Nb O O O O Nb O O O O Nb O O O O Nb Nb Nb O O O O Nb O O O O Nb Nb Nb O O O O Nb Nb Nb O O O O Nb O O O O Nb Nb Nb O O O O Nb O O Cd Cd Se Se Cd Cd Se Se Cd Cd Se Se Cd Cd Se Se Cd Cd Se Se Cd Cd Se Se Cd Cd Se Se Cd Cd Se Se Cd Cd Se Se Cd Cd Se Se Cd Cd Se Se Cd Cd Se Se Cd Cd Se Se Cd Cd Se Se Cd Cd Se Se Cd Cd Se Se Cd Cd Se Se Cd Cd Se Se Cd Cd Se Se Cd Cd Se Se Cd Cd Se Se Cd Cd Se Se", "substrate_atoms": 240, "positions_from_the_learned_potential_A": [[6.45, 8.14, 6.58], [0.94, 3.19, 6.59], [2.05, 4.2, 7.67], [6.2, 5.37, 7.29], [8.22, 3.2, 7.29], [0.71, 0.34, 7.28], [3.57, 8.2, 7.29], [7.59, 9.23, 7.57], [9.63, 1.87, 7.54], [5.02, 6.9, 7.55], [0.81, 7.72, 8.09], [5.43, 2.7, 8.08], [8.15, 0.49, 7.76], [3.5, 5.51, 7.82], [6.8, 3.91, 8.36], [8.26, 7.81, 8.67], [5.3, 0.01, 8.52], [2.73, 2.77, 8.72], [0.69, 5.03, 8.71], [2.17, 8.96, 8.33], [4.08, 1.42, 9.01], [9.59, 6.47, 9.06], [10.16, 2.32, 9.36], [5.5, 7.43, 9.38], [2.61, 0.04, 9.46], [8.08, 5.12, 9.5], [8.61, 1.06, 9.88], [4.17, 5.98, 9.92], [6.91, 8.74, 10.05], [7.34, 2.48, 10.03], [5.44, 4.58, 10.05], [2.69, 7.57, 10.09], [0.85, 9.59, 10.08], [1.38, 3.6, 10.26], [4.71, 1.99, 10.75], [10.17, 7.03, 10.85], [2.69, 4.85, 10.92], [8.25, 9.83, 10.95], [3.31, 0.56, 11.31], [8.63, 5.79, 11.35], [1.5, 8.33, 11.37], [5.5, 9.2, 11.5], [7.3, 7.23, 11.43], [9.99, 4.25, 11.52], [1.92, 2.04, 11.51], [6.03, 3.2, 11.67], [4.57, 6.53, 11.92], [9.2, 1.44, 11.92], [7.37, 4.43, 12.28], [2.74, 9.46, 12.31], [0.4, 2.7, 12.64], [4.51, 3.9, 12.78], [6.58, 1.63, 12.79], [10.12, 8.79, 12.82], [1.84, 6.77, 12.83], [5.82, 7.66, 12.92], [7.89, 0.07, 12.97], [3.07, 5.31, 13.0], [9.22, 6.12, 13.38], [3.71, 1.07, 13.4], [7.26, 8.97, 13.55], [1.72, 3.9, 13.64], [5.05, 2.31, 13.99], [6.58, 6.26, 14.15], [4.5, 8.53, 14.16], [0.94, 1.35, 14.2], [9.22, 3.36, 14.2], [10.45, 7.25, 14.32], [3.07, 9.98, 14.35], [7.87, 4.72, 14.37], [8.46, 0.78, 14.77], [3.8, 5.79, 14.88], [1.75, 8.57, 14.9], [6.33, 3.49, 15.02], [7.8, 9.65, 15.41], [2.47, 4.38, 15.44], [5.23, 7.11, 15.47], [5.57, 0.91, 15.58], [3.72, 2.92, 15.59], [1.04, 5.83, 15.63], [9.09, 8.1, 15.64], [9.74, 1.97, 15.79], [2.94, 0.38, 16.15], [8.42, 5.39, 16.24], [0.96, 3.2, 16.39], [6.46, 8.24, 16.4], [2.47, 9.05, 16.79], [6.9, 4.21, 16.81], [9.86, 6.7, 16.87], [3.71, 7.59, 16.96], [5.56, 5.58, 16.97], [8.21, 2.65, 17.0], [0.15, 0.37, 17.01], [4.26, 1.57, 17.15], [2.8, 4.9, 17.48], [8.3, 9.93, 17.51], [5.61, 2.81, 17.76], [0.97, 7.84, 17.79], [8.76, 1.08, 18.12], [2.74, 2.28, 18.26], [4.81, 0.01, 18.27], [8.35, 7.17, 18.3], [10.2, 5.15, 18.31], [4.05, 6.04, 18.4], [7.0, 8.54, 18.46], [1.3, 3.69, 18.48], [7.45, 4.5, 18.87], [2.82, 9.54, 18.88], [5.49, 7.35, 19.03], [10.08, 2.28, 19.12], [3.28, 0.68, 19.48], [4.82, 4.64, 19.63], [2.74, 6.91, 19.64], [10.19, 9.82, 19.68], [7.45, 1.74, 19.69], [8.68, 5.63, 19.8], [1.31, 8.36, 19.83], [6.11, 3.1, 19.86], [7.58, 9.25, 20.25], [2.03, 4.17, 20.37], [10.11, 6.95, 20.38], [4.56, 1.87, 20.5], [6.03, 8.03, 20.9], [0.7, 2.76, 20.92], [3.46, 5.49, 20.95], [4.69, 9.38, 21.07], [1.95, 1.3, 21.07], [9.4, 4.21, 21.11], [7.32, 6.48, 21.12], [7.97, 0.35, 21.28], [2.06, 8.85, 21.63], [6.65, 3.77, 21.72], [9.32, 1.58, 21.87], [4.69, 6.62, 21.89], [0.7, 7.43, 22.27], [5.13, 2.59, 22.3], [8.09, 5.08, 22.35], [1.94, 5.97, 22.44], [3.79, 3.95, 22.45], [6.44, 1.03, 22.48], [9.4, 8.84, 22.49], [3.37, 10.04, 22.63], [1.04, 3.28, 22.96], [6.53, 8.31, 22.99], [3.84, 1.19, 23.25], [9.34, 6.22, 23.28], [7.88, 9.55, 23.6], [0.97, 0.66, 23.75], [3.93, 8.48, 23.76], [6.58, 5.55, 23.79], [8.43, 3.53, 23.8], [2.28, 4.42, 23.89], [5.24, 6.92, 23.94], [9.67, 2.07, 23.97], [5.68, 2.88, 24.35], [1.05, 7.92, 24.36], [3.72, 5.73, 24.51], [8.31, 0.66, 24.61], [2.4, 9.15, 24.96], [3.05, 3.02, 25.11], [0.97, 5.29, 25.13], [8.42, 8.2, 25.16], [5.69, 0.12, 25.17], [6.91, 4.01, 25.29], [9.67, 6.74, 25.32], [4.34, 1.48, 25.34], [5.81, 7.63, 25.73], [0.26, 2.55, 25.85], [8.34, 5.33, 25.87], [2.79, 0.25, 25.99], [4.26, 6.41, 26.38], [9.07, 1.14, 26.4], [1.69, 3.87, 26.44], [2.92, 7.76, 26.55], [1.07, 9.77, 26.56], [7.64, 2.59, 26.59], [5.56, 4.86, 26.61], [7.09, 8.82, 26.76], [10.42, 7.23, 27.12], [4.88, 2.15, 27.21], [8.43, 10.05, 27.36], [2.92, 5.0, 27.37], [9.07, 5.81, 27.75], [3.37, 0.96, 27.78], [6.32, 3.46, 27.84], [10.3, 4.35, 27.93], [2.02, 2.33, 27.93], [5.56, 9.5, 27.96], [7.63, 7.22, 27.98], [1.61, 8.42, 28.12], [9.38, 1.65, 28.44], [4.77, 6.68, 28.49], [2.92, 9.72, 28.72], [7.6, 4.59, 28.78], [6.1, 7.93, 29.07], [10.21, 9.12, 29.22], [2.17, 6.88, 29.27], [4.85, 3.98, 29.19], [6.61, 1.93, 29.33], [0.49, 2.81, 29.36], [3.48, 5.31, 29.47], [7.89, 0.45, 29.47], [3.8, 1.31, 29.87], [9.43, 6.29, 29.86], [1.92, 4.12, 30.03], [7.4, 9.1, 30.12], [10.77, 7.55, 30.44], [1.1, 1.55, 30.67], [9.4, 3.49, 30.64], [6.64, 6.59, 30.71], [4.72, 8.56, 30.67], [5.08, 2.52, 30.68], [7.89, 5.16, 30.76], [3.43, 9.97, 30.77], [4.05, 6.01, 31.31], [8.66, 0.95, 31.32], [6.49, 3.79, 31.44], [1.85, 8.78, 31.51], [2.6, 4.63, 31.84], [8.11, 9.66, 31.86], [9.92, 2.19, 32.36], [1.31, 6.16, 32.02], [9.38, 8.19, 32.1], [5.95, 1.11, 31.93], [3.78, 3.19, 32.31], [5.29, 7.26, 32.35], [8.74, 5.6, 32.52], [3.22, 0.56, 32.53], [6.6, 8.56, 32.76], [1.09, 3.5, 32.78], [7.22, 4.4, 33.18], [2.6, 9.42, 33.21], [4.71, 1.79, 33.25], [8.58, 2.98, 33.43], [0.49, 0.81, 33.45], [3.98, 8.02, 33.49], [6.01, 5.87, 33.45], [10.17, 6.87, 33.23], [1.17, 8.1, 34.1], [5.84, 3.03, 34.08], [9.67, 8.13, 56.72], [6.18, 9.57, 56.71], [7.65, 0.22, 57.42], [3.22, 0.81, 57.42], [7.48, 5.64, 55.13], [7.98, 1.45, 55.13], [5.74, 7.64, 55.0], [6.13, 3.36, 55.01], [10.21, 8.17, 52.8], [6.1, 9.05, 52.8], [7.6, 0.07, 52.88], [3.38, 0.84, 52.87], [7.49, 5.64, 50.65], [7.96, 1.44, 50.65], [5.73, 7.6, 50.65], [6.17, 3.36, 50.64], [10.24, 8.17, 48.44], [6.09, 9.0, 48.44], [7.59, 0.03, 48.44], [3.42, 0.84, 48.44], [7.49, 5.64, 46.24], [7.96, 1.44, 46.24], [5.73, 7.6, 46.24], [6.17, 3.36, 46.24], [10.24, 8.17, 44.03], [6.09, 9.0, 44.03], [7.59, 0.03, 44.04], [3.42, 0.84, 44.03], [7.49, 5.64, 41.83], [7.96, 1.44, 41.83], [5.73, 7.6, 41.83], [6.17, 3.36, 41.83], [10.1, 8.22, 39.8], [6.11, 8.98, 39.63], [7.55, 0.11, 39.49], [3.45, 0.85, 39.68], [7.4, 5.74, 37.61], [7.87, 1.43, 37.18], [5.64, 7.62, 37.33], [6.24, 3.41, 37.69], [9.98, 8.5, 35.93], [6.17, 8.99, 35.21], [7.53, 0.15, 34.88], [3.43, 0.89, 35.47], [4.17, 3.08, 56.72], [0.68, 4.53, 56.71], [3.03, 5.27, 57.42], [8.72, 5.85, 57.42], [1.97, 0.59, 55.13], [3.35, 6.5, 55.13], [0.23, 2.6, 55.0], [1.5, 8.4, 55.01], [4.7, 3.12, 52.8], [0.59, 4.0, 52.8], [2.98, 5.12, 52.88], [8.88, 5.89, 52.87], [1.98, 0.6, 50.65], [3.34, 6.48, 50.65], [10.35, 2.55, 50.65], [1.55, 8.41, 50.64], [4.74, 3.12, 48.44], [0.59, 3.96, 48.44], [2.97, 5.07, 48.44], [8.92, 5.89, 48.44], [1.98, 0.6, 46.24], [3.34, 6.48, 46.24], [10.35, 2.55, 46.24], [1.55, 8.41, 46.24], [4.74, 3.12, 44.03], [0.59, 3.96, 44.03], [2.97, 5.07, 44.04], [8.92, 5.89, 44.03], [1.98, 0.6, 41.83], [3.34, 6.48, 41.83], [10.35, 2.55, 41.83], [1.55, 8.41, 41.83], [4.62, 3.18, 39.79], [0.59, 3.94, 39.63], [2.93, 5.15, 39.51], [8.95, 5.89, 39.66], [1.87, 0.73, 37.65], [3.23, 6.48, 37.22], [10.24, 2.61, 37.3], [1.61, 8.48, 37.72], [4.45, 3.42, 35.91], [0.76, 3.91, 35.16], [2.96, 5.24, 34.91], [9.04, 5.94, 35.44]], "relaxed_positions_A": [[6.45, 8.14, 6.58], [0.94, 3.19, 6.59], [2.05, 4.2, 7.67], [6.2, 5.37, 7.29], [8.22, 3.2, 7.29], [0.71, 0.34, 7.28], [3.57, 8.2, 7.29], [7.59, 9.23, 7.57], [9.63, 1.87, 7.54], [5.02, 6.9, 7.55], [0.81, 7.72, 8.09], [5.43, 2.7, 8.08], [8.15, 0.49, 7.76], [3.5, 5.51, 7.82], [6.8, 3.91, 8.36], [8.26, 7.81, 8.67], [5.3, 0.01, 8.52], [2.73, 2.77, 8.72], [0.69, 5.03, 8.71], [2.17, 8.96, 8.33], [4.08, 1.42, 9.01], [9.59, 6.47, 9.06], [10.16, 2.32, 9.36], [5.5, 7.43, 9.38], [2.61, 0.04, 9.46], [8.08, 5.12, 9.5], [8.61, 1.06, 9.88], [4.17, 5.98, 9.92], [6.91, 8.74, 10.05], [7.34, 2.48, 10.03], [5.44, 4.58, 10.05], [2.69, 7.57, 10.09], [0.85, 9.59, 10.08], [1.38, 3.6, 10.26], [4.71, 1.99, 10.75], [10.17, 7.03, 10.85], [2.69, 4.85, 10.92], [8.25, 9.83, 10.95], [3.31, 0.56, 11.31], [8.63, 5.79, 11.35], [1.5, 8.33, 11.37], [5.5, 9.2, 11.5], [7.3, 7.23, 11.43], [9.99, 4.25, 11.52], [1.92, 2.04, 11.51], [6.03, 3.2, 11.67], [4.57, 6.53, 11.92], [9.2, 1.44, 11.92], [7.37, 4.43, 12.28], [2.74, 9.46, 12.31], [0.4, 2.7, 12.64], [4.51, 3.9, 12.78], [6.58, 1.63, 12.79], [10.12, 8.79, 12.82], [1.84, 6.77, 12.83], [5.82, 7.66, 12.92], [7.89, 0.07, 12.97], [3.07, 5.31, 13.0], [9.22, 6.12, 13.38], [3.71, 1.07, 13.4], [7.26, 8.97, 13.55], [1.72, 3.9, 13.64], [5.05, 2.31, 13.99], [6.58, 6.26, 14.15], [4.5, 8.53, 14.16], [0.94, 1.35, 14.2], [9.22, 3.36, 14.2], [10.45, 7.25, 14.32], [3.07, 9.98, 14.35], [7.87, 4.72, 14.37], [8.46, 0.78, 14.77], [3.8, 5.79, 14.88], [1.75, 8.57, 14.9], [6.33, 3.49, 15.02], [7.8, 9.65, 15.41], [2.47, 4.38, 15.44], [5.23, 7.11, 15.47], [5.57, 0.91, 15.58], [3.72, 2.92, 15.59], [1.04, 5.83, 15.63], [9.09, 8.1, 15.64], [9.74, 1.97, 15.79], [2.94, 0.38, 16.15], [8.42, 5.39, 16.24], [0.96, 3.2, 16.39], [6.46, 8.24, 16.4], [2.47, 9.05, 16.79], [6.9, 4.21, 16.81], [9.86, 6.7, 16.87], [3.71, 7.59, 16.96], [5.56, 5.58, 16.97], [8.21, 2.65, 17.0], [0.15, 0.37, 17.01], [4.26, 1.57, 17.15], [2.8, 4.9, 17.48], [8.3, 9.93, 17.51], [5.61, 2.81, 17.76], [0.97, 7.84, 17.79], [8.76, 1.08, 18.12], [2.74, 2.28, 18.26], [4.81, 0.01, 18.27], [8.35, 7.17, 18.3], [10.2, 5.15, 18.31], [4.05, 6.04, 18.4], [7.0, 8.54, 18.46], [1.3, 3.69, 18.48], [7.45, 4.5, 18.87], [2.82, 9.54, 18.88], [5.49, 7.35, 19.03], [10.08, 2.28, 19.12], [3.28, 0.68, 19.48], [4.82, 4.64, 19.63], [2.74, 6.91, 19.64], [10.19, 9.82, 19.68], [7.45, 1.74, 19.69], [8.68, 5.63, 19.8], [1.31, 8.36, 19.83], [6.11, 3.1, 19.86], [7.58, 9.25, 20.25], [2.03, 4.17, 20.37], [10.11, 6.95, 20.38], [4.56, 1.87, 20.5], [6.03, 8.03, 20.9], [0.7, 2.76, 20.92], [3.46, 5.49, 20.95], [4.69, 9.38, 21.07], [1.95, 1.3, 21.07], [9.4, 4.21, 21.11], [7.32, 6.48, 21.12], [7.97, 0.35, 21.28], [2.06, 8.85, 21.63], [6.65, 3.77, 21.72], [9.32, 1.58, 21.87], [4.69, 6.62, 21.89], [0.7, 7.43, 22.27], [5.13, 2.59, 22.3], [8.09, 5.08, 22.35], [1.94, 5.97, 22.44], [3.79, 3.95, 22.45], [6.44, 1.03, 22.48], [9.4, 8.84, 22.49], [3.37, 10.04, 22.63], [1.04, 3.28, 22.96], [6.53, 8.31, 22.99], [3.84, 1.19, 23.25], [9.34, 6.22, 23.28], [7.88, 9.55, 23.6], [0.97, 0.66, 23.75], [3.93, 8.48, 23.76], [6.58, 5.55, 23.79], [8.43, 3.53, 23.8], [2.28, 4.42, 23.89], [5.24, 6.92, 23.94], [9.67, 2.07, 23.97], [5.68, 2.88, 24.35], [1.05, 7.92, 24.36], [3.72, 5.73, 24.51], [8.31, 0.66, 24.61], [2.4, 9.15, 24.96], [3.05, 3.02, 25.11], [0.97, 5.29, 25.13], [8.42, 8.2, 25.16], [5.69, 0.12, 25.17], [6.91, 4.01, 25.29], [9.67, 6.74, 25.32], [4.34, 1.48, 25.34], [5.81, 7.63, 25.73], [0.26, 2.55, 25.85], [8.34, 5.33, 25.87], [2.79, 0.25, 25.99], [4.26, 6.41, 26.38], [9.07, 1.14, 26.4], [1.69, 3.87, 26.44], [2.92, 7.76, 26.55], [1.07, 9.77, 26.56], [7.64, 2.59, 26.59], [5.56, 4.86, 26.61], [7.09, 8.82, 26.76], [10.42, 7.23, 27.12], [4.88, 2.15, 27.21], [8.43, 10.05, 27.36], [2.92, 5.0, 27.37], [9.07, 5.81, 27.75], [3.37, 0.96, 27.78], [6.32, 3.46, 27.84], [10.3, 4.35, 27.93], [2.02, 2.33, 27.93], [5.56, 9.5, 27.96], [7.63, 7.22, 27.98], [1.61, 8.42, 28.12], [9.42, 1.67, 28.43], [4.78, 6.7, 28.48], [2.92, 9.69, 28.72], [7.58, 4.58, 28.78], [6.12, 7.93, 29.11], [10.23, 9.09, 29.25], [2.16, 6.88, 29.24], [4.83, 3.95, 29.22], [6.61, 1.94, 29.32], [0.52, 2.82, 29.38], [3.48, 5.34, 29.44], [7.94, 0.49, 29.44], [3.84, 1.3, 29.89], [9.44, 6.29, 29.87], [1.98, 4.11, 29.98], [7.45, 9.16, 30.06], [10.8, 7.55, 30.48], [1.12, 1.51, 30.66], [9.42, 3.53, 30.65], [6.66, 6.58, 30.72], [4.75, 8.55, 30.68], [5.15, 2.52, 30.68], [7.96, 5.12, 30.77], [3.44, 9.99, 30.77], [4.07, 6.01, 31.26], [8.68, 1.01, 31.26], [6.54, 3.76, 31.49], [1.92, 8.74, 31.52], [2.63, 4.6, 31.84], [8.13, 9.69, 31.82], [9.92, 2.15, 32.38], [1.34, 6.12, 31.98], [9.45, 8.27, 32.09], [5.97, 1.12, 31.96], [3.87, 3.22, 32.29], [5.33, 7.22, 32.29], [8.76, 5.66, 32.56], [3.24, 0.6, 32.51], [6.67, 8.51, 32.68], [1.13, 3.44, 32.68], [7.28, 4.42, 33.22], [2.67, 9.41, 33.21], [4.71, 1.77, 33.29], [8.72, 3.03, 33.56], [0.51, 0.81, 33.47], [4.1, 8.07, 33.52], [6.03, 5.89, 33.47], [10.22, 6.89, 33.17], [1.2, 8.1, 34.13], [5.88, 3.05, 34.08], [9.58, 8.14, 56.7], [6.09, 9.59, 56.7], [7.55, 0.24, 57.4], [3.12, 0.82, 57.4], [7.38, 5.65, 55.12], [7.88, 1.47, 55.12], [5.64, 7.66, 54.99], [6.03, 3.37, 54.99], [10.11, 8.18, 52.79], [6.0, 9.06, 52.78], [7.5, 0.08, 52.86], [3.28, 0.86, 52.86], [7.39, 5.66, 50.63], [7.87, 1.45, 50.63], [5.63, 7.61, 50.63], [6.07, 3.38, 50.63], [10.15, 8.18, 48.43], [6.0, 9.02, 48.43], [7.5, 0.04, 48.43], [3.32, 0.86, 48.43], [7.39, 5.66, 46.22], [7.87, 1.45, 46.22], [5.63, 7.61, 46.22], [6.07, 3.38, 46.22], [10.15, 8.18, 44.02], [6.0, 9.02, 44.02], [7.5, 0.04, 44.02], [3.32, 0.86, 44.02], [7.39, 5.66, 41.82], [7.87, 1.45, 41.82], [5.63, 7.61, 41.82], [6.07, 3.38, 41.82], [10.03, 8.24, 39.74], [6.0, 8.97, 39.56], [7.46, 0.12, 39.5], [3.38, 0.87, 39.69], [7.38, 5.77, 37.55], [7.78, 1.41, 37.13], [5.56, 7.61, 37.3], [6.19, 3.44, 37.67], [9.95, 8.54, 35.87], [6.03, 8.87, 35.04], [7.42, 0.14, 34.84], [3.43, 0.89, 35.48], [4.07, 3.1, 56.7], [0.58, 4.54, 56.7], [2.93, 5.28, 57.4], [8.63, 5.87, 57.4], [1.88, 0.6, 55.12], [3.26, 6.51, 55.12], [0.14, 2.61, 54.99], [1.41, 8.42, 54.99], [4.6, 3.14, 52.79], [0.5, 4.02, 52.78], [2.88, 5.13, 52.86], [8.79, 5.9, 52.86], [1.89, 0.61, 50.63], [3.24, 6.5, 50.63], [10.25, 2.57, 50.63], [1.45, 8.42, 50.63], [4.64, 3.14, 48.43], [0.49, 3.97, 48.43], [2.88, 5.09, 48.43], [8.83, 5.9, 48.43], [1.89, 0.61, 46.22], [3.24, 6.5, 46.22], [10.25, 2.57, 46.22], [1.45, 8.42, 46.22], [4.64, 3.14, 44.02], [0.49, 3.97, 44.02], [2.88, 5.09, 44.02], [8.83, 5.9, 44.02], [1.89, 0.61, 41.82], [3.24, 6.5, 41.82], [10.25, 2.57, 41.82], [1.45, 8.42, 41.82], [4.55, 3.2, 39.72], [0.5, 3.93, 39.57], [2.84, 5.16, 39.5], [8.87, 5.91, 39.68], [1.84, 0.73, 37.59], [3.15, 6.46, 37.15], [10.17, 2.58, 37.29], [1.56, 8.48, 37.71], [4.46, 3.49, 35.82], [0.57, 3.86, 35.05], [2.83, 5.21, 34.85], [8.98, 5.97, 35.43]], "largest_force_eV_per_A": 0.063}, "notes_on_the_results": {"warnings": ["Alone, the slab of NbO₂ has states deep in its gap, as a face that isn't fully reconstructed does. Its bare levels, the dipole and the work may therefore be far from a real surface's, and so may the line-up where the crystals hardly bond.", "In r²SCAN's narrower gaps the two crystals' bands overlap, so charge that passes between them may make the offsets too small."]}, "run_times": ["structure search with the learned potential PET-MAD and D3 (328 atoms): 792 s on 16 vCPUs (AMD EPYC).", "r²SCAN+rVV10 potentials and edges of a bulk crystal in our DFT code, 2 runs (4 to 48 atoms): 6 to 22 s each on 16 vCPUs (AMD EPYC).", "HSE06 band edges of a bulk crystal in our DFT code (48 atoms): 22 s on 60 vCPUs (AMD EPYC).", "HSE06 band edges of a bulk crystal in our DFT code (4 atoms): 26 s on 16 vCPUs (Intel Xeon).", "r²SCAN+rVV10 relaxation of a slab in our DFT code, 5 runs (88 to 328 atoms): 97 to 4,369 s each on 16 vCPUs (Intel Xeon).", "r²SCAN+rVV10 single point of a slab in our DFT code, 3 runs (88 to 328 atoms): 48 to 599 s each on 16 vCPUs (Intel Xeon)."]}